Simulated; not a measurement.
{"series": "Ordered monolayers: R = 1H,1H,2H,2H-perfluorodecyl; bare Ir(111); 2.62 molecules per nm²", "what_changes": "the head", "about": "These values are gathered from the members' own records, and the series may have further members that aren't given here. A pair of members is compared in the methods that have both. The methods disagree on it if two put it in opposite orders, each by more than any stated margin, and it's otherwise too close to tell if one is within that margin. Signs are counted likewise. A percentage is null where the mean size is within the margin. Agreement between methods doesn't show that they're right.", "quantities": [{"quantity": "the energy of the equation, per molecule, in eV"}, {"quantity": "the change of work function, in eV", "members": [{"member": "R–COOH → RCOO* + ½ H₂", "rev-vdW-DF2": -1.03, "r²SCAN+rVV10": -1.01, "optB88-vdW": -0.98, "BEEF-vdW": -0.88}, {"member": "R–C≡CH → RCC* + ½ H₂", "rev-vdW-DF2": -0.61, "r²SCAN+rVV10": -0.61, "optB88-vdW": -0.58, "BEEF-vdW": -0.5}, {"member": "R–NH₂ → RNH₂*", "rev-vdW-DF2": -1.33, "r²SCAN+rVV10": -1.33, "optB88-vdW": -1.3, "BEEF-vdW": -1.25}, {"member": "R–OH → RO* + ½ H₂", "rev-vdW-DF2": -0.31, "r²SCAN+rVV10": -0.28, "optB88-vdW": -0.28, "BEEF-vdW": -0.18}, {"member": "R–PO(OH)₂ → RPO₃* + H₂", "rev-vdW-DF2": 0.36, "r²SCAN+rVV10": 0.45, "optB88-vdW": 0.42, "BEEF-vdW": 0.56}, {"member": "R–PO(OH)₂ → RPO₃H* + ½ H₂", "rev-vdW-DF2": -1.35, "r²SCAN+rVV10": -1.32, "optB88-vdW": -1.32, "BEEF-vdW": -1.21}, {"member": "R–SH → RS* + ½ H₂", "rev-vdW-DF2": -0.59, "r²SCAN+rVV10": -0.56, "optB88-vdW": -0.55, "BEEF-vdW": -0.45}, {"member": "R–SO₃H → RSO₃* + ½ H₂", "rev-vdW-DF2": -0.74, "r²SCAN+rVV10": -0.73, "optB88-vdW": -0.7, "BEEF-vdW": -0.56}], "agreement": {"margin": 0.3, "r²SCAN+rVV10 against rev-vdW-DF2": {"on_each_member's_sign": {"agree": 7, "disagree": 0, "too_close_to_tell": 1}, "on_each_pair's_order": {"agree": 20, "disagree": 0, "too_close_to_tell": 8}, "mean_difference": 0.0262, "mean_absolute_difference_as_percent_of_the_mean_size": 3.3, "mean_absolute_difference_in_changes_between_members_as_percent_of_their_mean_size": 4.6}, "optB88-vdW against rev-vdW-DF2": {"on_each_member's_sign": {"agree": 7, "disagree": 0, "too_close_to_tell": 1}, "on_each_pair's_order": {"agree": 20, "disagree": 0, "too_close_to_tell": 8}, "mean_difference": 0.0388, "mean_absolute_difference_as_percent_of_the_mean_size": 4.9, "mean_absolute_difference_in_changes_between_members_as_percent_of_their_mean_size": 1.9}, "BEEF-vdW against rev-vdW-DF2": {"on_each_member's_sign": {"agree": 7, "disagree": 0, "too_close_to_tell": 1}, "on_each_pair's_order": {"agree": 20, "disagree": 0, "too_close_to_tell": 8}, "mean_difference": 0.141, "mean_absolute_difference_as_percent_of_the_mean_size": 17.9, "mean_absolute_difference_in_changes_between_members_as_percent_of_their_mean_size": 6.7}}}]}